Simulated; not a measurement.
{"film": "amorphous In–Ga–Zn oxide (In:Ga:Zn = 1:1:4)", "defect": "one F in place of an O", "method": "Plane-wave PAW DFT in our DFT code, at the one k-point (¼, ¼, ¼) and at the film's own fixed lattice. r²SCAN found the structures, with the middle of a smooth cutoff at 330 eV in the searches and then at 540 eV. HSE06, DD-PBE0 and HISS are single points at those structures, at 510 eV. DD-PBE0 has 1/ε∞ = 0.272 of exact exchange, by the film's calculated ε∞, and HISS is a double range-separated hybrid. An even number of electrons was relaxed without spin, and then tested for a lower magnetic state in r²SCAN, but not in the hybrids. \"HSE06, relaxed\" is no single point, but has each structure converged again in HSE06. At each charge DFT relaxed starting structures about the site. Where a first round of those gave a form of the wanted sort, with an even number of electrons, a learned potential proposed more. The lowest form of that sort was taken, which needn't be the lowest in the cell. Where hops were searched, it then settled, step by step, into any lower minimum that it reaches with its charge kept, either over less than 0.2 eV or, if that minimum is no hop away, by a way no higher than its lowest hop. The film wasn't annealed about it. At +1 it's the ion F⁻ at the chosen O's site, or within 2.5 Å of it. At −1, r²SCAN searched for a form that traps two further electrons on metals, of which one lies within 4.2 Å of that site or of the ion. Where there is none, or the level (+1/−1) lies over the conduction edge, it's a shallow donor as far as this search shows, and any such trap is at most metastable. Its starts had the ion at or beside its site, so that form and level are for an ion that has had no time to diffuse away. Parting into a neutral vacancy and a distant ion is often lower, and is estimated apart, where both were calculated. That adds the vacancy's formation energy to that of the added ion that is its cell's lowest in r²SCAN, with no interaction or barrier. Charge 0 wasn't searched, since all three traps of one electron that we tested gave it to the band in a larger cell. A hop moves the defect by over 1.5 Å, or changes which anions are bonded to each other. It keeps its charge all the way, and in r²SCAN has a barrier back of at least 0.15 eV. Ways on which the charge leaves for a band weren't aimed at, and don't count. A move of under 2.5 Å counts only if the ion both loses a metal and gains one. Changing places with an O was hardly searched. A hop may only cross the void that it's in, and leaving that can take several times as much, so the lowest doesn't show how mobile it is. Its hops were aimed at places between the film's atoms. Most leave its own site vacant, though an O may move in. Those by way of a second vacancy, which may be far lower, weren't searched. A hop's barrier is r²SCAN's highest saddle over the start, with no zero-point energy or correction for images. Where it has several, those within 0.1 eV of that one were tested too, and some lower ones, as where its prefactor is large. Its rate adds the waiting time over any of them that lengthens the wait by a quarter or more in some method. An untested one may still be the slowest. A rate is along that one way, and counts no time in any minimum but the start. A hop's end may fall further. A single hop may be undone, so these aren't the activation energies of diffusion. Rates are from harmonic transition-state theory with quantum modes and no thermal expansion, times Skodje and Truhlar's tunnelling factor for a parabolic barrier. A prefactor is one saddle's rate divided by exp(−barrier/kT), so it includes the zero-point energy, which the barrier leaves out. Every method's rate has r²SCAN's prefactor, in which any other mode within 15 cm⁻¹ of zero counts as 15. A hop is a site's lowest of its sort in r²SCAN, even where the defect would sooner ionise. A site has no value where none of that sort was converged, and may have none where its search suggests a lower one, so those that have one needn't be typical. Nor has it one in a method in which the hop is shallow, with a filled level at its start or a counted saddle over the conduction edge or within 0.3 eV of it. Of a site's hops that end with the same sort of bonds among anions, only the lowest counts, and none does where a lower way was left unjoined. Two sites that lead to one form and hop count once. Each quantity is over the sites that have it in all the methods shown, if there are at least four, and a method that lacks over a fifth of its sites isn't shown. Any groups are by the metals about the defect's anion at the start.", "film's_making": "The film is modelled by 6 cubic, periodic and stoichiometric cells of 156 atoms, with no surface and no hydrogen of their own. A learned potential cooled each from a melt, at 10 K/ps from 1,900 to 700 K, at no pressure. 2 more of this film's cells were dropped for beginning to crystallise. r²SCAN relaxed the cells to zero pressure, though a cube keeps a shear stress of about 1 GPa, and aged them: it put a vacancy (neutral, and +2) or a proton at each O, or a hydride beside each metal atom, relaxed, undid that and relaxed again, and kept any form that was over 0.04 eV lower with no O–O or metal–metal bond. A wider search can still find lower ones. A sputtered or ALD film isn't made so, and its structure may differ.", "known_errors": {"hops": "At 14 sites of seven such defects in two compositions, r²SCAN's search was repeated with about twice the starts and paths. Two, of F and Cl in an O's place, found lower starts and hadn't ended. Of the others' 14 lowest barriers, eight stayed within 0.05 eV, and six fell, by 3 to 23%, so a lower hop is often missed. Converged again in cells four times as large, in r²SCAN at the lower cutoff, 13 barriers moved by 0.06 eV (root mean square; 4% of their mean), and one of them by about 20%. Another, which moves 26 atoms, didn't converge there. At the same structures, 94 r²SCAN barriers, none of them O₂'s, differed in VASP by 0.05 eV (root mean square; 4% of their mean), and the oxide ion's by 9%. Against the RPA at the same structures, 131 barriers of F, Cl, N₂ and the oxide ion differed by 8% in r²SCAN, 4% in HSE06, 5% in DD-PBE0 and 14% in HISS (root mean squares, over their mean of 1.3 eV). These defects' prefactors weren't tested, and nor was the harmonic approximation."}, "lab_check": {"hops": "We know of no measured barrier or rate that is surely this defect's, so these values are unchecked."}, "density_g/cm³": 5.7, "sites": "12 in 6 cells, each an O that was chosen at random, apart from its cell's others", "of_which_are_in_a_lower_form_of_their_cell,_to_which_the_defect_led,_and_needn't_be_typical": 1, "sites_at_which_a_hop_was_found,_by_charge": {"+1": 12}, "the barrier of the lowest hop found at charge +1 (F moves to another place), in eV": {"sites": 11, "mean": {"r²SCAN": 1.44, "HSE06": 1.5, "DD-PBE0": 1.51, "HISS": 1.62, "HSE06, relaxed": 1.5}, "standard_deviation": {"r²SCAN": 0.6, "HSE06": 0.64, "DD-PBE0": 0.65, "HISS": 0.73, "HSE06, relaxed": 0.64}, "least": {"r²SCAN": 0.29, "HSE06": 0.34, "DD-PBE0": 0.35, "HISS": 0.37, "HSE06, relaxed": 0.35}, "most": {"r²SCAN": 2.21, "HSE06": 2.43, "DD-PBE0": 2.49, "HISS": 2.85, "HSE06, relaxed": 2.42}}, "log10 of the rate per second of the lowest hop found at charge +1 (F moves to another place), at 100 °C": {"sites": 11, "mean": {"r²SCAN": -5.7, "HSE06": -6.4, "DD-PBE0": -6.7, "HISS": -8.2, "HSE06, relaxed": -6.4}, "standard_deviation": {"r²SCAN": 8.2, "HSE06": 8.8, "DD-PBE0": 8.9, "HISS": 9.8, "HSE06, relaxed": 8.8}}, "log10 of the rate per second of the lowest hop found at charge +1 (F moves to another place), at 250 °C": {"sites": 11, "mean": {"r²SCAN": -0.1, "HSE06": -0.7, "DD-PBE0": -0.8, "HISS": -1.9, "HSE06, relaxed": -0.7}, "standard_deviation": {"r²SCAN": 5.9, "HSE06": 6.3, "DD-PBE0": 6.4, "HISS": 7.0, "HSE06, relaxed": 6.3}}, "log10 of the rate per second of the lowest hop found at charge +1 (F moves to another place), at 400 °C": {"sites": 11, "mean": {"r²SCAN": 2.9, "HSE06": 2.5, "DD-PBE0": 2.4, "HISS": 1.6, "HSE06, relaxed": 2.5}, "standard_deviation": {"r²SCAN": 4.6, "HSE06": 4.9, "DD-PBE0": 5.0, "HISS": 5.5, "HSE06, relaxed": 4.9}}}